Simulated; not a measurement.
{"formula": "YNi2Al10", "space_group": "Cmcm", "property": "Bader charges", "method": {"name": "r²SCAN, with Bader's analysis of the density", "program": "our DFT code", "known_error": "In our tests on over 100 crystals, our DFT code's and VASP's mean charges of an element differed by 0.01 e in the median, and by about 0.3 e at most, in perchlorates, where our DFT code's match a calculation with all the electrons."}, "notes": ["Sites are numbered by element in the order of the structure's list, and are given only where an element's atoms differ by 0.05 e or more.", "A Bader charge is not an oxidation state: in a salt it's usually smaller, and in an alloy it also counts how the atoms share the space.", "Our own script averages the atoms' charges, and gives any maximum of the density on a bond between two like atoms of a non-metal or metalloid to those atoms.", "Electrons between the atoms, as in an electride, count as an atom's unless the density has a maximum there."], "structure": {"cell": {"a": 8.87, "b": 10.039, "c": 9.064}, "sites": [["Y", "4c", 0, 0.122, 0.25], ["Ni", "8d", 0.25, 0.25, 0], ["Al", "8e", 0.2226, 0, 0], ["Al", "8f", 0, 0.1603, 0.5991], ["Al", "8f", 0, 0.3816, 0.0603], ["Al", "8g", 0.1463, 0.6214, 0.25], ["Al", "8g", 0.2349, 0.3642, 0.25]], "relaxed_in": "r²SCAN", "starting_structure": "a guess, made by putting other elements into another crystal's structure, and relaxing or resizing it with learned potentials"}, "values": {"mean_charges_e": {"Y": 1.51, "Ni": -2.53, "Al": 0.35}, "charges_of_unlike_sites_e": {"Al1": 0.56, "Al2": 0.28, "Al3": 0.33, "Al4": 0.24, "Al5": 0.36}, "mean_basin_volumes_Å3": {"Y": 15.8, "Ni": 22.5, "Al": 14.1}}, "ground_state": {"method": "r²SCAN", "program": "our DFT code", "energy_above_hull_meV_per_atom": 63, "magnetic_order": "none"}, "run_times": {"this_property": ["Our DFT code, r²SCAN single point with Bader charges (26 atoms, 240 k-points): 68 s on 16 vCPUs (AMD EPYC)."]}}